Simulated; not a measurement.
{"formula": "CrRh6Al5", "space_group": "Immm", "property": "orbital make-up of the electronic states", "method": {"name": "r²SCAN, with Löwdin's projections of the states", "program": "our DFT code", "known_error": "In our tests on 61 crystals, our DFT code and VASP agreed within 0.05 eV on a centre and 1 point on a share nine times in ten, but another choice of orbitals often changes a share by 10 to 60% of itself, and typically moves a centre by 0.1 eV, or by 0.3 for an early metal's d and 0.7 for a metal's p."}, "notes": ["Our DFT code projects the states on free atoms' orbitals, made orthogonal by Löwdin's method, and our own script averages over energy, so counts and shares are approximate.", "A shell's centre is the mean energy of the middle 80% of its filled states, over all its element's atoms, and its marks are the means around their 10% and 90% points. Its count includes its share of the bonds, so a formally empty shell has one too.", "Energies are from the Fermi level, and states are counted down to −12 eV, or −17 for Cr 3d and Al 3p. A shell may have gaps between its marks, so its centre is a mean and needn't be a level. Weight in a distant band can pull a mark far out, and the centre too.", "Densities of states are of both spins, and are converged to about 5%, except beside narrow peaks and in dips. Those at the Fermi level are averaged over about 0.1 eV, so beside a steep edge they take in its tail.", "The rest of the states lies in shells that aren't named, such as most elements' outer s, or in no orbital, as between the atoms. Most metals' empty p shells aren't projected on, so their neighbours' counts and shares take in part of that weight.", "The remaining notes are on the crystal's structure and ground state.", "r²SCAN can give a metal moments that are too large, or that the real one lacks, and can choose the wrong order."], "values": {"filled_shells": {"Cr 3d": {"electrons_per_atom": 4.9, "centre_eV": -2.17, "lower_mark_eV": -5.0, "upper_mark_eV": -0.4}, "Rh 4d": {"electrons_per_atom": 8.5, "centre_eV": -3.33, "lower_mark_eV": -5.6, "upper_mark_eV": -1.6}, "Al 3p": {"electrons_per_atom": 2.1, "centre_eV": -4.51, "lower_mark_eV": -7.8, "upper_mark_eV": -1.6}}, "states_at_the_fermi_level_per_eV_per_atom": 0.33, "mean_states_per_eV_per_atom_in_ranges_from_the_fermi_level": {"−1.5 to 0 eV": 0.39, "−0.3 to 0 eV": 0.34, "0 to 0.3 eV": 0.32, "0 to 1.5 eV": 0.44}, "shares_at_the_fermi_level_percent": {"Rh 4d": 56, "Cr 3d": 30, "Al 3p": 10, "the rest": 4}, "states_at_the_fermi_level_per_eV_per_atom_of_its_element": {"Cr 3d": 1.19, "Rh 4d": 0.37, "Al 3p": 0.081}}, "structure": {"cell": {"a": 4.217, "b": 5.989, "c": 12.663}, "sites": [["Cr", "2a", 0, 0, 0], ["Rh", "4h", 0, 0.244, 0.5], ["Rh", "8l", 0, 0.2528, 0.1683], ["Al", "2d", 0.5, 0, 0.5], ["Al", "4i", 0, 0, 0.3324], ["Al", "4j", 0.5, 0, 0.1633]], "relaxed_in": "r²SCAN", "starting_structure": "a guess, made by putting other elements into another crystal's structure, and relaxing or resizing it with learned potentials"}, "ground_state": {"method": "r²SCAN", "program": "our DFT code", "energy_above_hull_meV_per_atom": 0, "magnetic_order": "antiferromagnetic"}, "notes_on_the_results": {"notes": ["Within 1.5 eV of the Fermi level the density of states, per eV and atom and averaged over about 0.1 eV, is highest (0.64) at +0.70 eV. Within 1.5 eV of the Fermi level it is lowest (0.25) at −0.35 eV."]}, "run_times": {"this_property": ["Our DFT code, r²SCAN single point with density of states (24 atoms, 245 k-points, 1,152-point k-mesh for the density of states, spin-polarised): 2.9 min on 16 vCPUs (AMD EPYC)."]}}